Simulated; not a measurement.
{"series": "Local modes of Be_Ga–C_O in β-Ga₂O₃, by charge", "what_changes": "the charge", "about": "These values are gathered from the members' own records, and the series may have further members that aren't given here. A pair of members is compared in the methods that have both. The methods disagree on it if two put it in opposite orders, each by more than any stated margin, and it's otherwise too close to tell if one is within that margin. Signs are counted likewise. A percentage is null where the mean size is within the margin. Agreement between methods doesn't show that they're right.", "quantities": [{"quantity": "the harmonic wavenumber of the highest local vibrational mode of the defect's light atoms and their neighbours, in cm⁻¹", "methods_and_checks": ["Plane-wave PAW DFT in VASP, by finite displacements, in cells of 64 to 224 sites. Each method relaxes the defect itself, on one fixed lattice. A mode counts as local only outside the host's phonon bands, so a defect with none may still vibrate faster than one whose mode lies in a gap between them. Another method's value is for the mode that is highest in r²SCAN, though it may not be that method's own highest. It's r²SCAN's value times their ratio, which may be from a smaller cell or fewer k-points. A small v is a vacancy. For modes of heavier atoms, r²SCAN passed a check against 45 measured lines in semiconductors, with none in an oxide. It found no mode for one. Its harmonic values of the rest were 2.0% off on average and 9% at worst, and its changes between defects in one host were 8% off, with the right sign in 269 of the 270 that were over 3%. HSE06 was about 2% off, and PBEsol and RPBE 3 to 4% too low."], "members": [{"member": "+1", "note": "In r²SCAN it lies 77% above the host's phonon bands. The light atom with the largest share is C (59%), which is nearest to O at 1.27 Å and Be at 1.68 Å.", "r²SCAN": 1430.0, "HSE06": 1497.0, "PBEsol": 1433.0, "RPBE": 1406.0}, {"member": "+3", "note": "In r²SCAN it lies 67% above the host's phonon bands. The light atom with the largest share is C (68%), which is nearest to O at 1.29 Å and O at 1.29 Å.", "r²SCAN": 1355.0, "HSE06": 1418.0, "PBEsol": 1371.0, "RPBE": 1338.0}], "agreement": {"margin": 10.0, "all methods": {"on_each_member's_sign": {"agree": 2, "disagree": 0}, "on_each_pair's_order": {"agree": 1, "disagree": 0}}, "HSE06 against r²SCAN": {"on_each_member's_sign": {"agree": 2, "disagree": 0}, "on_each_pair's_order": {"agree": 1, "disagree": 0}, "mean_difference": 65.0, "mean_absolute_difference_as_percent_of_the_mean_size": 4.7, "mean_absolute_difference_in_changes_between_members_as_percent_of_their_mean_size": 5.3}, "PBEsol against r²SCAN": {"on_each_member's_sign": {"agree": 2, "disagree": 0}, "on_each_pair's_order": {"agree": 1, "disagree": 0}, "mean_difference": 9.5, "mean_absolute_difference_as_percent_of_the_mean_size": 0.7, "mean_absolute_difference_in_changes_between_members_as_percent_of_their_mean_size": 17.3}, "RPBE against r²SCAN": {"on_each_member's_sign": {"agree": 2, "disagree": 0}, "on_each_pair's_order": {"agree": 1, "disagree": 0}, "mean_difference": -20.5, "mean_absolute_difference_as_percent_of_the_mean_size": 1.5, "mean_absolute_difference_in_changes_between_members_as_percent_of_their_mean_size": 9.3}}}]}